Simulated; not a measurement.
{"property": "local vibrational modes of a defect", "host": "polar orthorhombic HfO₂", "formula": "HfO2", "defect": "C on a site of O paired with Si on a site of Hf", "symbol": "C_O–Si_Hf", "charge": "+1", "space_group_of_the_host": "Pca2_1", "series": ["Local modes of C on a site of O paired with another defect, in polar orthorhombic HfO₂", "Local modes of C_O–Si_Hf in polar orthorhombic HfO₂, by charge", "Local modes of C_O–Si_Hf(+1) across hosts"], "method": "Every value is calculated by DFT, and not measured, in the plane-wave PAW program VASP 6.6.1, and is in the meta-GGA r²SCAN unless it's under another method's name. The cell has 96 sites, on the lattice of r²SCAN in our DFT code, with one mean-value k-point, a cutoff of 500 eV and the PAW files C_GW_new, Hf_sv_GW, O_GW_new and Si. Its charge has a uniform background, and its forces no correction for that. Each run began with a rough one in PBEsol, from neutral atoms, whose mismatch in charge can set off a BRMIX warning there. The form and spin that it starts from were the lowest at this charge in HSE06, in a search of many sites, shapes and spins in our DFT code, on an earlier build, in which this charge is stable for some Fermi levels. That leaves out states whose carrier spreads into the host's bands. Such a search misses a lower form in about 4% of cases. r²SCAN relaxed that start, and moved each light atom (C#1 and Si#2) by ±0.02 Å along three axes. The other force constants began as the perfect supercell's in r²SCAN, with guessed springs for new bonds. Those that a local mode needs were then calculated, by further moves along it, until at least 95% of it lay along calculated moves. That analysis is by our own code. To compare methods, the screened hybrid HSE06 and the GGAs PBEsol and RPBE were each set to relax the defect in that cell, and to move it there along the highest of those modes, up to three (only the highest of a degenerate set), allowing for a small change in their shape. All keep that one lattice. Each method's own would change its values. There is no dispersion term, spin–orbit coupling, temperature or zero-point expansion of the lattice.", "lab_check": "For modes of heavier atoms, r²SCAN passed a check against 45 measured lines in semiconductors, with none in an oxide. It found no mode for one. Its harmonic values of the rest were 2.0% off on average and 9% at worst, and its changes between defects in one host were 8% off, with the right sign in 269 of the 270 that were over 3%. HSE06 was about 2% off, and PBEsol and RPBE 3 to 4% too low. Over both H and heavier atoms, 45 isotope shifts were 4.6% off. Most of the measured lines were read in abstracts, reviews and tables, and no mode in a gap of the host's bands was among them.", "known_error": "In 95 defects in oxides, nitrides and other crystals with wide gaps, a cell of about twice this size changed local modes by 0.5% on average and 2.6% at most, but for one that relaxed otherwise. A 2×2×2 k-mesh changed those of about 120 defects by 0.2% on average and 3% at most. Harder PAW files at 950 eV changed 115 defects' modes by 0.5% on average and 7% at most. Moving every atom changed three defects' by at most 0.2%. A mode near a band's edge can count as local in one cell and not in another, and one can be missed if it's weakly localised, above all in a gap, or if it lies mostly on a displaced neighbour. Under 1,000 cm⁻¹ HSE06's values, which come from its forces, are now and then rough. ", "definitions": "A local mode here lies outside the perfect crystal's phonon bands (over 1% above their top, or in a gap and 2.5% clear of them), and has at least 30% of its kinetic energy on the light atoms and their neighbours. The defect's other atoms may have modes of their own, which are given apart, and only where they were calculated and lie over 2% above the bands. The point group is that of the atoms within about 3 Å of the defect, to 0.05 Å. Modes that it makes degenerate are given as one, at their mean, since the cell's shape and its k-points can split them, and can lower the point group too. Wavenumbers are harmonic unless they're called anharmonic, and are for each element's commonest isotope. Whether a mode shows in infrared absorption or Raman scattering isn't calculated. A light atom's force constants and own wavenumbers are with every other atom held, along its three principal axes, and aren't lines of a spectrum. Its quartiles are those of the wavenumbers among which its kinetic energy along that axis is shared once all atoms move. Inside the host's bands these are rough, since they rest mostly on the perfect crystal's force constants, and are no sharp lines. A small v is a vacancy.", "structure_in_r²SCAN": {"shape": "One C lies between the sites, with 1 O at 1.44 Å, 1 Si at 1.85 Å and 2 Hf at 2.36 to 2.79 Å. One Si lies 0.69 Å from a 7-fold site of Hf, with 3 O at 1.66 to 1.68 Å and 1 C at 1.85 Å. A 4-fold site of O is empty, 1.11 Å from the C and 2.49 Å from the Si. Those two atoms are 1.85 Å apart.", "point_group": "C1", "atoms_Å": {"C#1": "0.000 0.000 0.000", "Si#2": "-1.163 -1.433 -0.062", "O#3": "0.555 0.209 -1.311", "O#4": "-0.245 -2.560 -0.853", "O#5": "-1.510 -1.821 1.516", "O#6": "-2.641 -1.693 -0.807", "Hf#7": "1.660 1.663 -0.203", "Hf#8": "-0.758 1.534 2.201"}, "largest_force_left_eV/Å": 0.006}, "electrons_in_r²SCAN": {"net_spin_μB": 1, "moments_in_the_atoms'_spheres_μB": {"C#1": 0.44, "O#3": 0.06}, "least_gap_within_one_spin_at_the_k_point_eV": 3.17, "energies_of_other_net_spins_above_it_unrelaxed_eV": {"3 μB": 4.39}}, "top_of_the_host's_phonon_bands_in_r²SCAN": "786 cm⁻¹, from the force constants of a perfect cell of 144 sites. Those lack the long-range field of the longest longitudinal optical waves, which may lie higher, or in a gap. Without that field a gap among the optical bands can also close, and a mode in it then isn't listed.", "local_modes": [{"r²SCAN_wavenumber_cm⁻¹": 983, "degeneracy": 1, "lies": "25% above the host's phonon bands", "motion": "C#1 moves to and fro between O#3 and Si#2, lengthening one distance as it shortens the other: an asymmetric stretch.", "shares_of_its_kinetic_energy": {"C#1": 0.64, "O#3": 0.21, "Si#2": 0.11}, "moves_for_a_longest_of_1": {"C#1": "-0.61 -0.59 0.52", "Si#2": "0.16 0.21 0.06", "O#3": "0.20 0.06 -0.45", "O#4": "0.04 -0.06 -0.04", "O#6": "-0.12 -0.03 -0.06"}, "changes_of_bonds_with_those_moves": {"C#1–O#3": 1.3, "C#1–Si#2": -1.09, "C#1–Hf#7": 0.9, "C#1–Hf#8": -0.26, "Si#2–O#4": 0.16, "Si#2–O#6": 0.34}, "isotopes_in_r²SCAN": [{"change": "¹³C in place of ¹²C at C#1", "wavenumber_cm⁻¹": 959, "shift_cm⁻¹": -24.0}, {"change": "³⁰Si in place of ²⁸Si at Si#2", "wavenumber_cm⁻¹": 979, "shift_cm⁻¹": -3.4}, {"change": "¹⁸O in place of ¹⁶O at O#3", "wavenumber_cm⁻¹": 972, "shift_cm⁻¹": -10.9}], "by_method_cm⁻¹": {"r²SCAN": 983, "HSE06": 1024, "PBEsol": 993, "RPBE": 982}, "methods'_range_as_%_of_their_mean": 4.2}, {"r²SCAN_wavenumber_cm⁻¹": 884, "degeneracy": 1, "lies": "12% above the host's phonon bands", "motion": "It mainly stretches O#4–Si#2.", "shares_of_its_kinetic_energy": {"O#4": 0.5, "Si#2": 0.3, "O#5": 0.09, "C#1": 0.03}, "moves_for_a_longest_of_1": {"C#1": "0.12 0.23 0.10", "Si#2": "-0.35 0.16 0.43", "O#3": "0.02 -0.02 -0.07", "O#4": "0.56 -0.69 -0.45", "O#5": "0.10 0.12 -0.39"}, "changes_of_bonds_with_those_moves": {"C#1–Si#2": 0.34, "C#1–Hf#7": -0.24, "C#1–Hf#8": -0.17, "Si#2–O#4": 1.51, "Si#2–O#5": -0.87}, "isotopes_in_r²SCAN": [{"change": "¹³C in place of ¹²C at C#1", "wavenumber_cm⁻¹": 883, "shift_cm⁻¹": -1.0}, {"change": "³⁰Si in place of ²⁸Si at Si#2", "wavenumber_cm⁻¹": 876, "shift_cm⁻¹": -8.4}, {"change": "¹⁸O in place of ¹⁶O at O#4", "wavenumber_cm⁻¹": 866, "shift_cm⁻¹": -18.8}], "by_method_cm⁻¹": {"r²SCAN": 884, "HSE06": 891, "PBEsol": 848, "RPBE": 855}, "methods'_range_as_%_of_their_mean": 5.0}, {"r²SCAN_wavenumber_cm⁻¹": 843, "degeneracy": 1, "lies": "7% above the host's phonon bands", "shares_of_its_kinetic_energy": {"O#5": 0.28, "Si#2": 0.18, "O#4": 0.13, "O#6": 0.11, "C#1": 0.1, "O#3": 0.09}, "moves_for_a_longest_of_1": {"C#1": "-0.01 -0.25 -0.64", "Si#2": "0.30 0.48 -0.20", "O#3": "-0.20 0.00 0.52", "O#4": "0.41 -0.50 -0.24", "O#5": "-0.12 -0.43 0.90", "O#6": "-0.56 -0.10 -0.26"}, "changes_of_bonds_with_those_moves": {"C#1–O#3": -1.09, "C#1–Si#2": -0.77, "C#1–Hf#7": 0.11, "C#1–Hf#8": 0.63, "Si#2–O#4": 0.74, "Si#2–O#5": 1.34, "Si#2–O#6": 0.87}, "isotopes_in_r²SCAN": [{"change": "¹³C in place of ¹²C at C#1", "wavenumber_cm⁻¹": 841, "shift_cm⁻¹": -2.7}, {"change": "³⁰Si in place of ²⁸Si at Si#2", "wavenumber_cm⁻¹": 838, "shift_cm⁻¹": -5.1}, {"change": "¹⁸O in place of ¹⁶O at O#5", "wavenumber_cm⁻¹": 835, "shift_cm⁻¹": -8.2}], "by_method_cm⁻¹": {"r²SCAN": 843, "HSE06": 857, "PBEsol": 826, "RPBE": 832}, "methods'_range_as_%_of_their_mean": 3.7}, {"r²SCAN_wavenumber_cm⁻¹": 820, "degeneracy": 1, "lies": "4% above the host's phonon bands, but so near them that the longest longitudinal optical waves, which the cell lacks, may reach it", "shares_of_its_kinetic_energy": {"Si#2": 0.27, "O#5": 0.23, "C#1": 0.13, "O#6": 0.13, "O#3": 0.07, "O#4": 0.04}, "moves_for_a_longest_of_1": {"C#1": "0.18 0.49 0.69", "Si#2": "-0.51 0.01 -0.65", "O#3": "0.20 -0.04 -0.53", "O#4": "0.24 -0.31 -0.12", "O#5": "-0.09 -0.37 0.93", "O#6": "0.66 0.07 0.35"}, "changes_of_bonds_with_those_moves": {"C#1–O#3": 1.04, "C#1–Si#2": 0.86, "C#1–Hf#7": -0.41, "C#1–Hf#8": -0.77, "Si#2–O#4": 0.38, "Si#2–O#5": 1.49, "Si#2–O#6": -1.48}, "isotopes_in_r²SCAN": [{"change": "¹³C in place of ¹²C at C#1", "wavenumber_cm⁻¹": 816, "shift_cm⁻¹": -3.8}, {"change": "³⁰Si in place of ²⁸Si at Si#2", "wavenumber_cm⁻¹": 812, "shift_cm⁻¹": -7.3}]}], "light_atoms_in_r²SCAN": [{"atom": "C#1", "neighbours_Å": {"O#3": 1.439, "Si#2": 1.847, "Hf#7": 2.359, "Hf#8": 2.787}, "principal_axes": [{"axis": "0.63 0.69 -0.35", "force_constant_eV/Å²": 32.0, "own_wavenumber_cm⁻¹": 852, "quartiles_cm⁻¹": [760, 980, 980]}, {"axis": "-0.03 -0.42 -0.90", "force_constant_eV/Å²": 18.4, "own_wavenumber_cm⁻¹": 645, "quartiles_cm⁻¹": [370, 720, 820]}, {"axis": "0.77 -0.58 0.24", "force_constant_eV/Å²": 6.41, "own_wavenumber_cm⁻¹": 381, "quartiles_cm⁻¹": [290, 380, 440]}]}, {"atom": "Si#2", "neighbours_Å": {"O#4": 1.655, "O#5": 1.661, "O#6": 1.676, "C#1": 1.847}, "principal_axes": [{"axis": "0.81 0.33 -0.49", "force_constant_eV/Å²": 40.9, "own_wavenumber_cm⁻¹": 630, "quartiles_cm⁻¹": [390, 530, 840]}, {"axis": "-0.30 -0.48 -0.82", "force_constant_eV/Å²": 38.2, "own_wavenumber_cm⁻¹": 609, "quartiles_cm⁻¹": [320, 510, 820]}, {"axis": "0.50 -0.81 0.29", "force_constant_eV/Å²": 27.8, "own_wavenumber_cm⁻¹": 519, "quartiles_cm⁻¹": [280, 380, 700]}]}], "bonds_by_method_Å": {"C#1–O#3": {"r²SCAN": 1.439, "HSE06": 1.422, "PBEsol": 1.419, "RPBE": 1.433}, "mean from Si#2 to O#4, O#5 and O#6": {"r²SCAN": 1.664, "HSE06": 1.662, "PBEsol": 1.679, "RPBE": 1.677}}, "host_crystal": {"primitive_cell_Å": ["0.0000 5.0301 0.0000", "0.0000 0.0000 5.0588", "5.2461 0.0000 0.0000"], "supercell_matrices": {"96 sites": [[0, 0, 2], [1, 2, 0], [-2, 0, 1]]}}, "run_times": ["r²SCAN relaxation, force constants and local modes, in VASP, in the small cell (96 atoms): 4,742 s on 32 vCPUs (Intel Xeon).", "HSE06 relaxation and displacements, in VASP, in the small cell (96 atoms): 14,762 s on 32 vCPUs (AMD EPYC).", "PBEsol relaxation and displacements, in VASP, in the small cell (96 atoms): 1,424 s on 32 vCPUs (Intel Xeon).", "RPBE relaxation and displacements, in VASP, in the small cell (96 atoms): 3,702 s on 32 vCPUs (AMD EPYC).", "r²SCAN single point at another spin, in VASP, in the small cell (96 atoms): 207 s on 32 vCPUs (AMD EPYC)."]}